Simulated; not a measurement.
{"formula": "CuIr2O6", "space_group": "P4_2/mnm", "property": "pair of antisites", "of": {"defect": "Cu and Ir on each other's sites", "charge": 0}, "method": {"name": "r²SCAN supercell, relaxed in a fixed cell", "program": "dft", "known_error": "It wasn't checked against measurement; in our tests larger cells changed it by up to 0.52 eV, and may change it by more where the two atoms aren't neighbours or leave their sites."}, "notes": ["Two nearby atoms of unlike elements, from among Cu and Ir, were exchanged in an antiferromagnetic supercell of 108 atoms that repeats every 10.0 Å, and all atoms were relaxed in the fixed cell.", "The values leave out spin–orbit coupling.", "The remaining notes are on the crystal's structure and ground state.", "Without a U, r²SCAN can turn an insulating oxide or halide with moments into a metal.", "r²SCAN can give a metal moments that are too large, or that the real one lacks, and can choose the wrong order."], "caution": "The crystal's structure or ground state is in some doubt; see the notes after the results.", "values": {"energy_to_exchange_two_nearby_atoms_eV": 0.6}, "structure": {"cell": {"a": 4.479, "c": 9.284}, "sites": [["Cu", "2a", 0, 0, 0], ["Ir", "4e", 0, 0, 0.3327], ["O", "4f", 0.3095, 0.3095, 0], ["O", "8j", 0.3028, 0.3028, 0.3314]], "relaxed_in": "r²SCAN", "starting_structure": "a guess, made by putting other elements into another crystal's structure, and relaxing or resizing it with learned potentials"}, "ground_state": {"method": "r²SCAN", "program": "dft", "energy_above_hull_meV_per_atom": 0, "magnetic_order": "antiferromagnetic"}, "notes_on_the_results": {"notes": ["The cheapest pair is Cu–Ir (3.52 Å), whose exchange takes 0.60 eV.", "The mean distance to the atoms that were nearest to each site goes from 1.99 to 1.97 Å with Ir on Cu's site (6 O) and from 1.95 to 1.98 Å with Cu on Ir's site (6 O).", "The exchanged atoms' moments: Cu +0.8 μB, against +0.8 on its own site. Each is counted in a sphere whose size follows the atom's shortest bond, so part of a change can come from that. It has a net moment of 1.27 μB.", "A learned potential (PET-OMat) gave DFT its first guesses, and found no other low minimum by pushing the atoms around this pair, leaving aside any in which it goes back. Also relaxed: Cu–Ir (3.09 Å), 0.04 eV higher; Cu–Ir (3.53 Å), 0.10 eV higher.", "The remaining notes are on the crystal's structure and ground state.", "In its magnetic order, a distortion strains the crystal by up to 0.4% and shifts atoms by up to 0.03 Å, which is averaged out in the structure that is given."]}, "run_times": {"this_property": ["The learned potential PET-OMat, relaxations of a supercell with an antisite pair (108 atoms, 3 defect positions): 68 s on 16 vCPUs (AMD EPYC).", "r²SCAN relaxation in a fixed cell, 4 runs (108 atoms, 18 k-points, spin-polarised): from 7.0 min (5 steps) to 31 min (6 steps) on 16 vCPUs (Intel Xeon), summing to 66 min.", "r²SCAN single point, 11 runs (spin-polarised): from 32 s (36 atoms, 54 k-points) to 11 min (108 atoms, 18 k-points) on 16 vCPUs, summing to 79 min.", "r²SCAN single point, 3 runs (108 atoms, 150 k-points, spin-polarised): 20 to 28 min each on 32 vCPUs (Intel Xeon), summing to 75 min.", "Together these used 79 vCPU-hours.", "Its runs, timed or not, include those on the perfect crystal."]}}